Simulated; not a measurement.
{"formula": "Y4InSn3", "space_group": "Pmm2", "property": "plasma frequency and Fermi velocity", "method": {"name": "r²SCAN", "program": "The DFT code and BoltzTraP2 26.3.1", "known_error": "In our tests on 28 metals, its plasma frequencies missed the measured ones by 13% in the median and were mostly too high, most of all in the magnets Fe and FeSn, at 1.7 and 2.6 times the measured."}, "notes": ["BoltzTraP2 interpolated the bands from 1089 irreducible k-points. The sums over the Fermi surface are at 300 K, without spin–orbit coupling. The plasma frequency is Drude's, unscreened. All electrons are taken to have one mean free path λ, which isn't calculated. Correlations that make electrons heavier are left out."], "values": {"plasma_frequency_eV": 3.28, "rms_fermi_velocity_1e5_m_per_s": 4.47, "resistivity_times_mean_free_path_1e-16_ohm_m2": 21.3, "lowest_plasma_frequency_eV": 2.06, "highest_plasma_frequency_eV": 4.72, "resistivity_times_mean_free_path_along_best_axis_1e-16_ohm_m2": 10.1, "resistivity_times_mean_free_path_along_worst_axis_1e-16_ohm_m2": 55.7}, "structure": {"cell": {"a": 4.287, "b": 4.528, "c": 11.421}, "sites": [["Y", "1a", 0, 0, 0], ["Y", "1b", 0, 0.5, 0.4995], ["Y", "1c", 0.5, 0, 0.2712], ["Y", "1d", 0.5, 0.5, 0.7709], ["In", "1a", 0, 0, 0.724], ["Sn", "1b", 0, 0.5, 0.2283], ["Sn", "1c", 0.5, 0, 0.5479], ["Sn", "1d", 0.5, 0.5, 0.0436]], "relaxed_in": "r²SCAN", "starting_structure": "a guess, made by putting other elements into a structure that a learned potential had relaxed, and scaling its cell"}, "ground_state": {"method": "r²SCAN", "program": "dft", "energy_above_hull_meV_per_atom": 19, "magnetic_order": "none"}, "notes_on_the_results": {"notes": ["The plasma frequency is 4.72 eV along a, 2.43 along c and 2.06 along b, with a root mean square of 3.28. On their own k-mesh, these sums have 0.57 states per eV and atom at the Fermi level.", "The resistivity times λ is 10.1 × 10⁻¹⁶ Ω m² along a, 40.9 along c and 55.7 along b, with a harmonic mean of 21.3."]}, "run_times": {"this_property": ["r²SCAN single point with band energies (8 atoms, 210 k-points, bands at 72 k-points): 27 s on 4 vCPUs (AMD EPYC).", "r²SCAN single point with band energies, 6 runs (8 atoms, 210 k-points): from 15 s (bands at 168 k-points) to 33 s (bands at 1,089 k-points) on 16 vCPUs (AMD EPYC), summing to 2.0 min.", "BoltzTraP2, band interpolation and Boltzmann transport, 4 runs (8 atoms, 6 bands): from 3 s (72 irreducible k-points) to 8 s (1,089 irreducible k-points) on 4 vCPUs (AMD EPYC), summing to 18 s.", "Together these used 36 vCPU-minutes."]}}